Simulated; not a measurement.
{"formula": "CsKPo2", "space_group": "P-6m2", "property": "band gap", "method": {"name": "HSE06, without phonons or spin–orbit coupling, but for the values that name the coupling", "program": "dft", "known_error": "We have no test against measurement on compounds of Po or At, and in our tests on 56 of Tl, Pb or Bi, HSE06 without spin–orbit coupling missed the measured gap by 0.5 eV on average, and was usually too wide."}, "notes": ["The change that spin–orbit coupling makes to the gap is from HSE06 made self-consistent with it.", "The gap with the coupling is the one to compare with measurement.", "In our tests on 16 gaps under 4 eV, HSE06 with the coupling was 0.2 eV narrower than measured on average, and it can be 1 eV narrower in an ionic crystal.", "The remaining notes are on the crystal's structure and ground state.", "Nearly all the compounds of Po from which the hull is built are copies of like elements' compounds, so a missing competing phase is likelier than usual."], "caution": "Some of these results are doubtful; see the notes after them.", "structure": {"cell": {"a": 5.849, "c": 6.874}, "sites": [["Cs", "1a", 0, 0, 0], ["K", "1d", "1/3", "2/3", 0.5], ["Po", "2i", "2/3", "1/3", 0.2831]], "relaxed_in": "r²SCAN+rVV10", "starting_structure": "a guess, made by putting other elements into another crystal's structure, with its cell estimated from like compounds, by learned potentials and a fit to DFT's volumes"}, "values": {"band_gap_eV": 0.59, "gap_type": "indirect", "valence_top_at": "Γ", "conduction_bottom_at": "A", "least_direct_gap_eV": 1.09, "least_direct_gap_at": "A", "band_gap_with_spin_orbit_eV": 0.09, "least_direct_gap_with_spin_orbit_eV": 0.68}, "ground_state": {"method": "r²SCAN+rVV10", "program": "dft", "energy_above_hull_meV_per_atom": 63, "band_gap_eV": 0.18, "band_gap_with_spin_orbit_eV": 0.0, "magnetic_order": "none"}, "notes_on_the_results": {"notes": ["In so narrow a gap the coupling may have inverted the bands, which this calculation doesn't check.", "The remaining notes are on the crystal's structure and ground state.", "Spin–orbit coupling takes the ground state's density of states at the Fermi level from 0.00 to 0.25 per eV per atom."]}, "run_times": {"this_property": ["HSE06 single point with band energies (4 atoms, 100 k-points, bands at 4 k-points): 28 s on 16 vCPUs (Intel Xeon).", "HSE06+SOC single point (4 atoms, 100 k-points): 2.4 min on 16 vCPUs (Intel Xeon).", "HSE06+SOC single point with band energies (4 atoms, 100 k-points, bands at 3 k-points): 6.1 min on 16 vCPUs (Intel Xeon).", "Together these used 2.4 vCPU-hours."]}}